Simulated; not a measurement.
{"formula": "La2NiIn10", "space_group": "I4/mmm", "property": "Bader charges", "method": {"name": "r²SCAN, with Bader's analysis of the density", "program": "our DFT code", "known_error": "In our tests on over 100 crystals, our DFT code's and VASP's mean charges of an element differed by 0.01 e in the median, and by about 0.3 e at most, in perchlorates, where our DFT code's match a calculation with all the electrons."}, "notes": ["Sites are numbered by element in the order of the structure's list, and are given only where an element's atoms differ by 0.05 e or more.", "A Bader charge is not an oxidation state: in a salt it's usually smaller, and in an alloy it also counts how the atoms share the space.", "Our own script averages the atoms' charges, and gives any maximum of the density on a bond between two like atoms of a non-metal or metalloid to those atoms.", "Electrons between the atoms, as in an electride, count as an atom's unless the density has a maximum there."], "values": {"mean_charges_e": {"La": 1.44, "Ni": -0.51, "In": -0.24}, "charges_of_unlike_sites_e": {"In1": -0.12, "In2": -0.42, "In3": -0.61, "In4": -0.01}, "mean_basin_volumes_Å3": {"La": 27.4, "Ni": 17.0, "In": 26.6}}, "structure": {"cell": {"a": 4.739, "c": 30.059}, "sites": [["La", "4e", 0, 0, 0.1357], ["Ni", "2a", 0, 0, 0], ["In", "4d", 0, 0.5, 0.25], ["In", "4e", 0, 0, 0.3056], ["In", "4e", 0, 0, 0.3956], ["In", "8g", 0, 0.5, 0.0471]], "relaxed_in": "r²SCAN", "starting_structure": "a guess, made by putting other elements into another crystal's structure, and relaxing or resizing it with learned potentials"}, "ground_state": {"method": "r²SCAN", "program": "our DFT code", "energy_above_hull_meV_per_atom": 70, "magnetic_order": "none"}, "run_times": {"this_property": ["Our DFT code, r²SCAN single point with Bader charges (13 atoms, 256 k-points): 63 s on 4 vCPUs (Intel Xeon)."]}}